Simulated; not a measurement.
{"material": "P6₃/mmc WS₂(0001) on R-3m B₆O(0001)", "family": "junctions of semiconductors and insulators", "design": {"substrate": "B6O", "film": "WS2", "fit": 1}, "method": "One abrupt interface between two stoichiometric slabs in vacuum, at 0 K, with the film strained to the substrate. Indices are on the axes of each space group's standard setting. Each crystal was relaxed beforehand in r²SCAN+rVV10 in VASP. The learned potential PET-MAD ranked its faces and endings, and with D3 chose the arrangement, and but for magnetic metals and some other magnets set the film's thinning and inner displacements and each slab's far face, which DFT holds as they are. r²SCAN+rVV10 in our DFT code (PAW, 480 eV, dipole correction) relaxed up to 6 Å on each side of the interface, and the same atoms of each slab alone, for up to three pairs of endings. The values are those of the pair with the highest work of separation less the cost of its two cuts, which is the potential's less what the bare slabs gain in DFT. Band edges are those of the unstrained bulk crystals in HSE06, plus any spin–orbit shift from r²SCAN in VASP, lined up by the atoms' potentials in each slab's middle, and followed to the interface along any field there.", "check_against_measurements": {"summary": "The valence offsets were compared with published measurements on 103 pairs, whatever face was measured, and the conduction offsets on 40, many of them derived from measured gaps. They were 0.91 and 0.93 eV off (root mean square). Half of the valence offsets were within 0.38 eV, but 19 missed by over 1 eV, and the worst by 3.9 eV. Sorted afterwards, those with a face that is said to be made neutral by a partly filled plane, or with a warning of a field, did no better than predicting no change, and those with a gap of over 6 eV were about 1.2 eV off. The work and the dipole are unchecked. About a fifth of the library was added after this comparison: most of its magnets, ordered alloys and semimetals, every crystal of over 24 atoms, and those with Pr, Nd or a noble gas.", "properties": {"valence offset": {"bar": "missed, with a mean error in a change of 0.92 eV, against a bar of 0.35 and 1.76 for predicting no change", "least_change_taken_as_resolved": "0.95 eV"}, "conduction offset": {"bar": "missed, with a mean error in a change of 0.70 eV, against a bar of 0.35 and 1.42 for predicting no change", "least_change_taken_as_resolved": "0.95 eV"}}}, "warnings": ["Nothing tests how far the two crystals would react in time, or whether this interface could be grown. Other faces, endings or oxygen contents can give very different values."], "caution": "Some of these results are doubtful; see the notes after them.", "substrate": {"formula": "B6O", "space_group": "R-3m", "lattice_lengths_A": [5.373, 5.373, 12.259], "face": "(0001)", "cells_in_the_ending": 1, "outer_planes_before_relaxing": "B₃, B₃O at 1.0 Å, B₃O at 1.8 Å, B₃ at 2.8 Å", "on_the_relaxed_bare_face": "each element's outermost atom lies at a depth of 0.0 Å for B and 0.8 Å for O", "hse06_gap_eV": 2.8, "r2scan_rvv10_gap_without_spin_orbit_coupling_eV": 2.11, "spin_orbit_coupling_included": false, "bare_ionisation_energy_eV": 7.45, "bare_electron_affinity_eV": 4.65}, "film": {"formula": "WS2", "space_group": "P6_3/mmc", "lattice_lengths_A": [3.167, 3.167, 12.419], "face": "(0001)", "cells_in_the_ending": 1, "outer_planes_before_relaxing": "S, W at 1.6 Å", "on_the_relaxed_bare_face": "each element's outermost atom lies at a depth of 0.0 Å for S and 1.6 Å for W", "note": "The lattice lengths are the unstrained crystal's, and the bare levels the strained film's.", "hse06_gap_eV": 1.5, "r2scan_rvv10_gap_without_spin_orbit_coupling_eV": 1.11, "spin_orbit_coupling_included": true, "bare_ionisation_energy_eV": 5.33, "bare_electron_affinity_eV": 3.83}, "fit": "3 cells of WS₂(0001) on 1 of B₆O(0001), with [01-10] along [11-20], in 25.0 Å² and 92 atoms; the film is strained by −2.1% and −2.1% in the plane and +1.6% along its normal", "values": {"valence_offset_eV": 2.07, "conduction_offset_eV": 0.77, "work_of_separation_J_per_m2": 0.4, "shortest_distance_across_A": 2.43, "interface_dipole_eV": -0.05, "alignment": "staggered (type II), with the lower conduction edge in B₆O and the higher valence edge in WS₂"}, "standard_errors": {}, "definitions": {"valence_offset_eV": "The film's valence edge less the substrate's.", "conduction_offset_eV": "The film's conduction edge less the substrate's.", "work_of_separation_J_per_m2": "The energy to part the interface into two relaxed slabs, with the film still strained.", "shortest_distance_across_A": "The shortest distance between an atom of the substrate and one of the film.", "interface_dipole_eV": "How far joining raises the film's levels against the substrate's, from where a common vacuum level puts them."}, "search": ["the learned potential PET-MAD, with D3's dispersion, relaxed 32 placings, and has a work of separation of 0.99 J/m² for this one", "B₆O ends, before relaxing and in one cell of its face, in B₃, B₃O at 1.0 Å, B₃O at 1.8 Å, B₃ at 2.8 Å", "WS₂ ends, before relaxing and in one cell of its face, in S, W at 1.6 Å"], "other_endings": [], "bonding": "shortest distance across 2.43 Å (S–B, the film's atom first); contacts within 1.17 times their covalent radii and 0.7 Å of both atoms' shortest: none", "structure": {"cell_A": [[5.373, 0.0, 0.0], [-2.686, 4.653, 0.0], [0.0, 0.0, 51.84]], "symbols": "B B B O B B B B B B O B B B B B B O B B B B B B O B B B B B B O B B B B B B O B B B B B B O B B B B B B O B B B S W S S W S S W S S W S S W S S W S S W S S W S S W S S W S S W S S W S", "substrate_atoms": 56, "positions_from_the_learned_potential_A": [[2.69, 2.49, 6.64], [1.87, 1.08, 6.64], [3.5, 1.08, 6.64], [0.0, 3.1, 7.39], [0.0, 4.55, 7.6], [-1.26, 2.38, 7.59], [1.26, 2.38, 7.6], [2.69, 3.2, 8.26], [1.26, 0.73, 8.26], [4.12, 0.73, 8.25], [0.0, 0.0, 8.55], [2.69, 0.53, 9.29], [3.57, 2.06, 9.29], [1.8, 2.06, 9.29], [0.0, 4.13, 10.6], [-0.89, 2.59, 10.6], [0.89, 2.59, 10.6], [0.0, 0.0, 11.43], [0.0, 1.47, 11.65], [1.41, 3.92, 11.65], [-1.41, 3.92, 11.65], [2.69, 0.08, 12.3], [3.96, 2.29, 12.3], [1.41, 2.29, 12.3], [2.69, 1.55, 12.53], [0.0, 2.07, 13.36], [0.89, 3.62, 13.36], [-0.89, 3.62, 13.36], [0.0, 1.03, 14.68], [1.8, 4.14, 14.68], [-1.8, 4.14, 14.68], [2.69, 1.55, 15.51], [2.69, 3.02, 15.74], [1.41, 0.82, 15.74], [3.96, 0.82, 15.74], [0.0, 1.63, 16.39], [1.27, 3.84, 16.39], [-1.27, 3.84, 16.39], [0.0, 3.1, 16.61], [2.68, 3.63, 17.44], [0.89, 0.51, 17.44], [4.49, 0.52, 17.44], [2.67, 2.58, 18.76], [1.8, 1.03, 18.75], [3.58, 1.05, 18.75], [-0.0, 3.1, 19.57], [0.02, 4.57, 19.8], [-1.28, 2.39, 19.8], [1.25, 2.35, 19.8], [2.64, 3.2, 20.43], [1.28, 0.7, 20.43], [4.13, 0.76, 20.43], [5.37, 0.0, 20.69], [2.78, 0.56, 21.5], [3.5, 2.14, 21.5], [1.77, 1.97, 21.5], [4.46, 1.54, 45.2], [2.66, 4.64, 43.62], [4.46, 1.54, 42.03], [2.66, 4.65, 38.97], [4.46, 1.55, 37.39], [2.66, 4.65, 35.81], [4.45, 1.55, 32.67], [2.66, 4.65, 31.08], [4.45, 1.55, 29.5], [3.59, 0.0, 26.47], [2.68, 1.55, 24.87], [0.8, 4.63, 23.27], [1.77, 3.09, 45.2], [2.66, 1.54, 43.62], [1.77, 3.09, 42.03], [2.66, 1.55, 38.97], [1.77, 3.1, 37.39], [2.66, 1.55, 35.81], [1.77, 3.1, 32.67], [2.66, 1.55, 31.08], [1.77, 3.1, 29.5], [0.88, 1.53, 26.46], [-0.01, 3.1, 24.89], [0.91, 1.63, 23.27], [-0.92, 4.64, 45.2], [-0.02, 3.09, 43.62], [-0.92, 4.64, 42.03], [-0.02, 3.1, 38.97], [-0.92, 4.65, 37.39], [-0.02, 3.1, 35.81], [-0.92, 4.65, 32.67], [-0.02, 3.1, 31.08], [-0.92, 4.65, 29.5], [3.56, 3.11, 26.46], [2.67, 4.65, 24.86], [-1.75, 3.04, 23.28]], "relaxed_positions_A": [[2.69, 2.49, 6.64], [1.87, 1.08, 6.64], [3.5, 1.08, 6.64], [0.0, 3.1, 7.39], [0.0, 4.55, 7.6], [-1.26, 2.38, 7.59], [1.26, 2.38, 7.6], [2.69, 3.2, 8.26], [1.26, 0.73, 8.26], [4.12, 0.73, 8.25], [0.0, 0.0, 8.55], [2.69, 0.53, 9.29], [3.57, 2.06, 9.29], [1.8, 2.06, 9.29], [0.0, 4.13, 10.6], [-0.89, 2.59, 10.6], [0.89, 2.59, 10.6], [0.0, 0.0, 11.43], [0.0, 1.47, 11.65], [1.41, 3.92, 11.65], [-1.41, 3.92, 11.65], [2.69, 0.08, 12.3], [3.96, 2.29, 12.3], [1.41, 2.29, 12.3], [2.69, 1.55, 12.53], [0.0, 2.07, 13.36], [0.89, 3.62, 13.36], [-0.89, 3.62, 13.36], [0.0, 1.03, 14.68], [1.8, 4.14, 14.68], [-1.8, 4.14, 14.68], [2.69, 1.55, 15.51], [2.69, 3.02, 15.74], [1.41, 0.82, 15.74], [3.96, 0.82, 15.74], [0.0, 1.63, 16.39], [1.27, 3.84, 16.39], [-1.27, 3.84, 16.39], [0.0, 3.1, 16.61], [2.68, 3.63, 17.44], [0.89, 0.51, 17.44], [4.48, 0.52, 17.44], [2.68, 2.58, 18.77], [1.8, 1.03, 18.77], [3.58, 1.04, 18.77], [0.0, 3.1, 19.56], [0.01, 4.57, 19.83], [-1.27, 2.38, 19.83], [1.26, 2.36, 19.83], [2.67, 3.19, 20.47], [1.28, 0.72, 20.47], [4.11, 0.75, 20.47], [5.37, 0.0, 20.71], [2.71, 0.59, 21.46], [3.51, 2.06, 21.46], [1.84, 2.01, 21.45], [4.46, 1.54, 45.79], [2.67, 4.64, 44.2], [4.46, 1.54, 42.62], [2.67, 4.65, 39.56], [4.46, 1.55, 37.98], [2.67, 4.65, 36.39], [4.46, 1.55, 33.25], [2.67, 4.65, 31.67], [4.46, 1.55, 30.08], [3.56, -0.0, 26.87], [2.67, 1.55, 25.26], [0.85, 4.63, 23.67], [1.77, 3.09, 45.79], [2.67, 1.54, 44.2], [1.77, 3.09, 42.62], [2.67, 1.55, 39.56], [1.77, 3.1, 37.98], [2.67, 1.55, 36.39], [1.77, 3.1, 33.25], [2.67, 1.55, 31.67], [1.77, 3.1, 30.08], [0.88, 1.55, 26.87], [-0.02, 3.1, 25.28], [0.87, 1.58, 23.67], [-0.91, 4.64, 45.79], [-0.02, 3.09, 44.2], [-0.91, 4.64, 42.62], [-0.02, 3.1, 39.56], [-0.91, 4.65, 37.98], [-0.02, 3.1, 36.39], [-0.91, 4.65, 33.25], [-0.02, 3.1, 31.67], [-0.91, 4.65, 30.08], [3.56, 3.1, 26.86], [2.67, 4.65, 25.29], [-1.78, 3.08, 23.67]], "largest_force_eV_per_A": 0.036}, "notes_on_the_results": {"warnings": ["Alone, the slab of B₆O has states deep in its gap, as a face that isn't fully reconstructed does. Its bare levels, the dipole and the work may therefore be far from a real surface's, and so may the line-up where the crystals hardly bond.", "The joined cell has next to no gap in r²SCAN, so the offsets depend on how the states there are filled.", "The joined cell has rearranged, moving an atom of S in WS₂ by 1.8 Å, and another search could end elsewhere.", "Alone, the slab of WS₂ has rearranged, moving an atom of S by 1.8 Å, much as in the joined cell. Its bare levels are that slab's, and the work is measured against it."]}, "run_times": ["structure search with the learned potential PET-MAD and D3 (92 atoms): 155 s on 16 vCPUs (Intel Xeon).", "r²SCAN+rVV10 potentials and edges of a bulk crystal in our DFT code, 2 runs (6 to 14 atoms): 4 to 7 s each on 16 vCPUs (AMD EPYC).", "HSE06 band edges of a bulk crystal in our DFT code, 2 runs (6 to 14 atoms): 8 to 10 s each on 16 vCPUs (AMD EPYC, Intel Xeon).", "r²SCAN+rVV10 relaxation of a slab in our DFT code, 3 runs (36 to 92 atoms): 66 to 159 s each on 16 vCPUs (AMD EPYC, Intel Xeon).", "r²SCAN+rVV10 single point of a slab in our DFT code, 3 runs (36 to 92 atoms): 21 to 84 s each on 16 vCPUs (AMD EPYC, Intel Xeon)."]}